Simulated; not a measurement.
{"property": "nucleation of a metal on a surface: a small cluster, flat against heaped", "metal": "Mn", "atoms": 3, "substrate": "W(110)", "series": ["Mn clusters on W(110), by the number of atoms", "Clusters of 3 atoms on W(110), by the metal", "Clusters of 3 Mn atoms, by the substrate"], "slab": "The slab was cut from the bulk crystal, and its lowest 48 atoms are held. Its cell has 96 atoms.", "method": "Plane-wave PAW DFT, with a dipole correction, a 3×3 k-mesh and 0.15 eV of Gaussian smearing, from which the energies are extrapolated to none. r²SCAN+rVV10 (cutoff 510 eV) chose the structures. RPBE (420 eV) and PBEsol (420 eV) relaxed those again wherever they give a value, with no wider search. Each of these has its own lattice constant. In the DFT code each final energy had a search for lower electronic states with collinear spins, which doesn't try every magnetic order. There is no spin–orbit, zero-point or thermal term, and no vibrations were calculated. The free atom is in each method's lowest state, which needn't be the real atom's.", "search": "The learned potentials PET-MAD-S v1.6.0 and PET-OMat-S v1.0.0 (with D3) relaxed 200 random, grown and altered starts, and any that split or came within 4.3 Å of its periodic image was dropped. r²SCAN+rVV10 at 450 eV on a 2×2 k-mesh shifted off Γ began to relax 10 of their low structures, and went on with 6, of which 3 had the full settings. A potential also chose some of the relaxations' steps, but every structure here ends on DFT's own forces (at most 0.06 eV/Å, or 0.08 in the other relaxed methods).", "definitions": "A cluster is heaped if an atom sits on top of others, or stands over 1.2 Å above one and clearly further from the slab, so an upright one counts. Any other is called flat, and can be tilted, puckered or even three-dimensional. Either may be a saddle. One under which a bond of the slab has parted counts apart, as reacted. Reactions, alloying and defects weren't searched for. But for their difference, the energies are of the lower of flat and heaped, and a positive binding is a gain.", "known_errors": "This method missed our own marks against measurements. In r²SCAN+rVV10, dimers' binding on metals had a median error of 47% (0.09 eV; always guessing the measured median gives 34%), too strong in 6 of 14, with the right sign in 10 of 11 changes over 0.1 eV. Lone atoms' binding, nearly all on metals, had a median error of 26% (0.53 eV; always guessing the measured median gives 15%), too strong in 21 of 26, with the right sign in 48 of 62 changes over 0.1 eV. Whether the flat cluster of six is the lower gave the observed wetting in 50 of 59 pairs, and wrongly said 'wets' in 9 and 'does not wet' in 0, while guessing that metals alone are wetted gets 50. No nitride, silica or passivated face was among these. A search of twice the effort from another seed, on 25 random pairs of this sort, ended over 0.1 eV lower for 8 of 129 structures and as much higher for 1 (by at most 1.2 eV, or 11% of that one's binding against free atoms). It found 6 forms that the first hadn't, and missed 3. With a denser mesh (and a metal one layer thicker) or a wider sheet, the binding per atom of 12 clusters of four against free atoms moved by at most 0.09 eV (2%). Heaped less flat moved by at most 0.11 eV (10% of its mean size), but for one case whose new search missed the lowest heap, by 2.0 eV.", "energies_eV": {"binding per atom, against lone adatoms": {"r²SCAN+rVV10": 0.15, "RPBE": 0.15, "PBEsol": 0.25}, "binding of the last atom, against a lone adatom": {"r²SCAN+rVV10": 0.29, "RPBE": 0.27, "PBEsol": 0.42}, "binding per atom, against free atoms": {"r²SCAN+rVV10": 3.66, "RPBE": 3.2, "PBEsol": 4.16}}, "agreement_on_the_sign": {"binding per atom, against lone adatoms": "all 3 methods agree"}, "changes_of_form": ["The methods' values for the flat cluster are of unlike magnetic states, whose atoms' moments sum to 12.8 μB in r²SCAN+rVV10, 11.3 μB in RPBE and 9.4 μB in PBEsol."], "forms_not_found": {"heaped": "Of the heaped structures that r²SCAN+rVV10 followed, 2 became flat."}, "structures_in_r²SCAN+rVV10": {"surface_cell_ang": [[10.95, -7.74], [7.3, 10.33]], "flat": {"shape": "planar", "raised_atoms": 0, "distances_between_neighbours_ang": [2.83, 2.83, 3.22], "each_atom's_nearest_in_the_slab_ang": ["W 2.61, W 2.61, W 2.89", "W 2.58, W 2.62, W 2.94", "W 2.58, W 2.62, W 2.94"], "heights_over_the_clean_slab's_highest_atom_but_H_ang": [2.08, 2.06, 2.06], "largest_move_of_a_slab_atom_but_H_ang": 0.09, "bader_charge_e": 0.7, "atoms'_Hirshfeld_moments_muB": [-4.2, -4.3, -4.3], "moment_of_the_cell_muB": -11.7, "work_function_eV": 4.32, "binding_within_the_cluster_lifted_off_and_frozen_eV": 1.83, "binding_of_that_frozen_cluster_to_the_slab_eV": 9.15, "distance_to_its_periodic_image_ang": 9.4, "atoms_from_its_middle_ang": ["Mn -1.27 0.90 0.01", "Mn -0.30 -1.76 -0.01", "Mn 1.56 0.87 -0.01"], "nearest_slab_atoms_ang": ["W 0.69 -0.49 -2.02", "W -0.18 2.14 -2.01", "W -2.08 -0.55 -2.01", "W 2.56 2.13 -2.07", "W -1.16 -3.13 -2.07", "W -2.94 2.08 -2.03", "W 1.60 -3.08 -2.03", "W 3.43 -0.48 -2.03"]}}, "lone_adatom": {"binding_against_the_free_atom_eV": {"r²SCAN+rVV10": 3.51, "RPBE": 3.05, "PBEsol": 3.91}, "in_r²SCAN+rVV10": {"each_atom's_nearest_in_the_slab_ang": ["W 2.60, W 2.60, W 2.99"], "heights_over_the_clean_slab's_highest_atom_but_H_ang": [2.05], "largest_move_of_a_slab_atom_but_H_ang": 0.05, "bader_charge_e": 0.31, "atoms'_Hirshfeld_moments_muB": [4.3], "moment_of_the_cell_muB": 3.8, "work_function_eV": 4.63}}, "free_atom's_unpaired_electrons": {"r²SCAN+rVV10": 5.0, "RPBE": 5.0, "PBEsol": 5.0}, "clean_slab_in_r²SCAN+rVV10": {"work_function_eV": 4.98}, "other_runs": "Those of the lone adatom, the clean slab and the other references are in this pair's record of two atoms, and each smaller cluster's in its own.", "run_times": ["search for a cluster's structures on the learned potential PET-MAD-S v1.6.0 (99 atoms): 576 s on 8 vCPUs (AMD EPYC).", "search for a cluster's structures on the learned potential PET-OMat-S v1.0.0 (99 atoms): 332 s on 8 vCPUs (AMD EPYC).", "r²SCAN+rVV10 points of a first look at a cluster (first steps chosen on PET-MAD-S v1.6.0, corrected to them), in the DFT code, 4 runs (99 atoms): 528 to 840 s each on 16 vCPUs (Intel Xeon).", "r²SCAN+rVV10 points of a first look at a cluster (first steps chosen on PET-OMat-S v1.0.0, corrected to them), in the DFT code, 6 runs (99 atoms): 320 to 824 s each on 16 vCPUs (AMD EPYC, Intel Xeon, Intel Xeon 6975P-C).", "r²SCAN+rVV10 points that relax a cluster (first steps chosen on PET-OMat-S v1.0.0, corrected to them), in the DFT code, 5 runs (99 atoms): 358 to 2,707 s each on 16 vCPUs (AMD EPYC, AMD EPYC 9755, Intel Xeon).", "r²SCAN+rVV10 points that relax a cluster (first steps chosen on PET-MAD-S v1.6.0, corrected to them), in the DFT code (99 atoms): 1,444 s on 16 vCPUs (AMD EPYC 9755).", "r²SCAN+rVV10 points that relax a cluster, with the search for lower states (first steps chosen on PET-OMat-S v1.0.0, corrected to them), in the DFT code, 3 runs (99 atoms): 4,667 to 6,154 s each on 32 vCPUs (AMD EPYC, AMD EPYC 9755).", "r²SCAN+rVV10 points that relax a cluster, with the search for lower states, in the DFT code (99 atoms): 3,092 s on 32 vCPUs (AMD EPYC 9755).", "RPBE points that relax a cluster, with the search for lower states (first steps chosen on PET-OMat-S v1.0.0, corrected to them), in the DFT code (99 atoms): 834 s on 32 vCPUs (AMD EPYC).", "PBEsol points that relax a cluster, with the search for lower states (first steps chosen on PET-OMat-S v1.0.0, corrected to them), in the DFT code (99 atoms): 925 s on 32 vCPUs (AMD EPYC).", "r²SCAN+rVV10 single points of a cluster lifted off its slab, with the search for lower states, in the DFT code (3 atoms): 369 s on 8 vCPUs (Intel Xeon)."]}